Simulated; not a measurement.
{"film": "CoAl", "space_group": "Pm-3m (221)", "method": "Exact exchange with the random phase approximation (RPA) on PBEsol's orbitals, in our DFT code, on rev-vdW-DF2's structures, with a screening cutoff of 400 eV whose convergence wasn't tested. Fermi–Dirac smearing of 0.1 eV is roughly taken out by the mean of the energy and the free energy, which wasn't tested against narrower widths. The RPA's values haven't been checked against measurements. The functionals beside it: Plane-wave PAW DFT in our DFT code, with no Hubbard U or spin–orbit coupling. rev-vdW-DF2 made the structures, and the other functionals are single points on those. Each energy had a search for lower electronic states, and is extrapolated to no smearing. optB88-vdW is close kin to rev-vdW-DF2, so their agreement shows little, and RPBE has no dispersion, which leaves layered and molecular crystals strained or unbound. VASP repeats three of the functionals on the same structures and meshes, at 600 eV, with its GW datasets for the transition metals, as the lower of runs with and without spin.", "doubt": "It's counted from ferromagnetic Co, for which the RPA is more doubtful.", "static_energy_of_formation_from_the_solid_elements_in_eV_an_atom": {"by_mesh": [{"k_meshes": {"CoAl": "8×8×8", "Co": "10×10×5", "Al": "9×9×9"}, "RPA": -0.57}, {"k_meshes": {"CoAl": "10×10×10", "Co": "13×13×7", "Al": "12×12×12"}, "RPA": -0.573}, {"k_meshes": {"CoAl": "12×12×12", "Co": "15×15×8", "Al": "14×14×14"}, "RPA": -0.572}], "functionals": {"rev-vdW-DF2": -0.607, "r²SCAN+rVV10": -0.536, "optB88-vdW": -0.612, "RPBE": -0.559}, "functionals_in_VASP": {"rev-vdW-DF2": -0.61, "r²SCAN+rVV10": -0.542, "optB88-vdW": -0.611}}, "VASP's_as_a_percentage_of_dft's": {"rev-vdW-DF2": 100.5, "r²SCAN+rVV10": 101.1, "optB88-vdW": 99.8}, "functionals_as_percentages_of_the_RPA_on_its_finest_mesh": {"rev-vdW-DF2": 106, "r²SCAN+rVV10": 94, "optB88-vdW": 107, "RPBE": 98}, "structure_in_rev-vdW-DF2": {"cell": {"a_Å": 2.839, "b_Å": 2.839, "c_Å": 2.839, "alpha": 90.0, "beta": 90.0, "gamma": 90.0}, "fractional_positions": "Al 0.0000 0.0000 0.0000; Co 0.5000 0.5000 0.5000"}, "run_times": ["the RPA on PBEsol's orbitals, in our DFT code, 7 runs (1 to 2 atoms): 8 to 18 s each on one H200.", "the RPA on PBEsol's orbitals, in our DFT code, 2 runs (2 atoms): 10 to 11 s each on one H100."]}